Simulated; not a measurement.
{"subject": "Diffusion of Cu along the Σ13 (31-40)[0001] symmetric tilt boundary of Ru (hcp)", "series": ["Solutes and the host's own atoms diffusing along the Σ13 (31-40)[0001] symmetric tilt boundary of Ru (hcp), in which the moving element changes", "Diffusion of Cu along grain boundaries of Ru (hcp), in which the boundary changes", "Diffusion of Cu along the Σ13 (31-40)[0001] symmetric tilt boundary of metals, in which the host changes"], "method": "Plane-wave PAW r²SCAN, at a cutoff of 450 eV, with no spin–orbit coupling, zero-point energy, tunnelling or entropy. The periodic cell has 144 sites and one defect, 8.5 Å from its images. Its size is fixed, as are the atoms at its second boundary, 12.0 Å away. The perfect crystal's cell has 96 sites, and meshes that are about as dense. A learned potential proposed the defect's forms and the hops between them, some of several atoms at once, within about 4.5 Å of the boundary. An optimiser of ours then relaxed on r²SCAN's forces the forms that might be lowest, and the forms and saddles of the lowest routes, aiming at 0.03 eV/Å, on 5 k-points and with a Gaussian smearing of 0.25 eV. Those runs had no spin. It passed by those of the host's hops that the potential, corrected by the case's DFT results, put about 0.3 eV or more under their route's top. Hops in which atoms pass from site to site in a ring round the cell were left out. Each relaxed hop was traced from end to end, in steps that move no atom by more than about 1 Å, so a short one may have no points but its ends and its top. No frequencies were calculated. Each energy is a single point on 30 k-points, with a search for lower electronic states, extrapolated from a smearing of 0.15 eV. There the program solves a few k-points and interpolates to the rest, and the search's trials take a coarser mesh. The other methods are such single points on r²SCAN's deciding structures, on 30 k-points, scaled to their own volume of Ru: PBEsol (360 eV, lengths × 0.9954) and RPBE (360 eV, lengths × 1.0116). Lengths, charges and moments are r²SCAN's. A route is a chain of hops that carries Cu on without end, at least partly along the named direction, and its migration barrier is its highest point over that defect's lowest form. A guest and its vacancy or extra atom travel together, within about half the cell's width, so routes on which they part are left out. Each activation energy counts from the lowest state in its own cell, so where the boundary binds the mover it can have a higher one than the crystal and still carry more. An activation energy adds the cost of forming that defect from the lowest state of Cu in the same cell, with the host's atoms taken from or given to the perfect crystal.", "known_errors": "In random cases without a gap, a second search, twice as hard and on another potential, changed the easiest direction's value by 0.03 eV on average (2% of the mean value), and by over 0.1 eV in 4 of 32, and the other direction's by 0.02 eV on average (1% of the mean value), and by over 0.1 eV in 3 of 32. In tests, mostly of metals' grain boundaries, a new search in a cell of about twice the area changed the easiest direction's value by 0.15 eV on average (8% of the mean value), and by over 0.1 eV in 7 of 12, and the other direction's by 0.13 eV on average (6% of the mean value), and by over 0.1 eV in 3 of 11. One ordered boundary or interface at 0 K isn't a real one, which is more disordered and has many routes.", "lab_check": "This sort missed its lab check, of activation energies in metals. Differences between guests in one metal were off by 0.41 eV, or 148% of their measured size. Differences between metals' self-diffusion were off by 0.50 eV, or 54% of their measured size. Most guests' measurements are of the triple product, which includes segregation, and were compared with the route's top over the guest in the perfect crystal. The median of three of our higher-energy boundaries stood for a polycrystal. Each was taken in its easiest direction, though a real polycrystal needs the harder ones too.", "clean_boundary": {"method": "r²SCAN", "crystal": "hcp", "sigma": 13, "disorientation_deg": 27.8, "work_of_separation_J_m2": 5.06, "roomiest_hole_radius_A": 1.99, "roomiest_hole_radius_in_the_bulk_A": 1.89, "repeat_in_coincidence_cells": 1, "found_by": "A search of 13,219 trials on interatomic potentials, ranked by the learned PET-MAD, varied the grains' slide, the boundary's number of atoms and its repeat, at the crystal's composition. r²SCAN relaxed the lowest candidates, and this is the lowest of those that ended soundly, or the simplest that ties with it."}, "doubts": ["Some of these results are doubtful; see the notes after them."], "in_the_perfect_crystal": [{"defect": "Cu on a site", "searched": {"PET-MAD": {"starts": 5, "forms": 1}, "r²SCAN": {"forms": 1}}, "forms": [{"form": "A", "Cu": {"neighbours_A": {"Ru": [2.65, 2.65, 2.65, 2.65, 2.65, 2.65, 2.71, 2.71, 2.71, 2.71, 2.71, 2.71]}, "next_atom_beyond_those_A": 3.78, "Voronoi_volume_A3": 13.6, "from_the_nearest_Ru_site_A": 0.0, "Bader_charge_e": 0.07}, "over_the_lowest_form_eV": {"r²SCAN": 0.0}}], "lowest_form_over_the_lowest_state_of_Cu_here_eV": {"r²SCAN": 0.0, "PBEsol": 0.0, "RPBE": 0.0}}, {"defect": "Cu in place of Ru, with one Ru vacancy", "searched": {"PET-MAD": {"starts": 40, "forms": 9, "paths": 29}, "r²SCAN": {"forms": 6, "paths": 2, "further_tops_looked_at": 2}}, "forms": [{"form": "A", "Cu": {"neighbours_A": {"Ru": [2.62, 2.62, 2.65, 2.67, 2.67, 2.67, 2.67, 2.7, 2.7, 2.72, 2.72]}, "next_atom_beyond_those_A": 3.76, "Voronoi_volume_A3": 14.6, "from_the_nearest_Ru_site_A": 0.03, "Bader_charge_e": 0.06}, "emptiest_Ru_site_before_it_was_emptied": {"neighbours_A": {"Ru": [2.64, 2.64, 2.64, 2.64, 2.64, 2.64, 2.7, 2.7, 2.7, 2.7, 2.7, 2.7]}, "next_atom_beyond_those_A": 3.78, "Voronoi_volume_A3": 13.5}, "nearest_atom_to_that_site_now_A": 2.61, "Cu_to_that_A": 2.62, "over_the_lowest_form_eV": {"r²SCAN": 0.0}}, {"form": "B", "Cu": {"neighbours_A": {"Ru": [2.64, 2.64, 2.64, 2.64, 2.65, 2.65, 2.69, 2.7, 2.71, 2.72, 2.76]}, "next_atom_beyond_those_A": 3.75, "Voronoi_volume_A3": 14.6, "from_the_nearest_Ru_site_A": 0.02, "Bader_charge_e": 0.05}, "emptiest_Ru_site_before_it_was_emptied": {"neighbours_A": {"Ru": [2.64, 2.64, 2.64, 2.64, 2.64, 2.64, 2.7, 2.7, 2.7, 2.7, 2.7, 2.7]}, "next_atom_beyond_those_A": 3.78, "Voronoi_volume_A3": 13.5}, "nearest_atom_to_that_site_now_A": 2.61, "Cu_to_that_A": 2.69, "over_the_lowest_form_eV": {"r²SCAN": 0.03}}], "lowest_form_over_the_lowest_state_of_Cu_here_eV": {"r²SCAN": 2.62, "PBEsol": 2.83, "RPBE": 2.45}, "main_hops": [{"hop": 1, "between_forms": ["A", "A"], "atoms_that_move_A": [["Cu", 2.59]], "Cu_at_the_top": {"neighbours_A": {"Ru": [2.42, 2.42, 2.42, 2.42]}, "next_atom_beyond_those_A": 2.97, "Voronoi_volume_A3": 17.1, "Bader_charge_e": 0.15}, "top_over_its_two_ends_eV": {"r²SCAN": [1.29, 1.29]}, "top_over_the_lowest_form_eV": {"r²SCAN": 1.29}}, {"hop": 2, "between_forms": ["A", "B"], "atoms_that_move_A": [["Ru", 2.6]], "Ru_at_the_top": {"neighbours_A": {"Ru": [2.42, 2.45, 2.46], "Cu": [2.48]}, "next_atom_beyond_those_A": 2.92, "Voronoi_volume_A3": 17.2, "Bader_charge_e": 0.05}, "top_over_its_two_ends_eV": {"r²SCAN": [2.12, 2.09]}, "top_over_the_lowest_form_eV": {"r²SCAN": 2.12}}], "lowest_route_in_any_direction": {"hops_in_a_repeat": 6, "repeat_A": 4.26, "highest_hop": 2, "migration_barrier_eV": {"r²SCAN": 2.12, "PBEsol": 2.18, "RPBE": 1.98}}}, {"defect": "Cu as an interstitial, or on a site beside an interstitial Ru atom", "not_calculated": "The learned potential put this defect's forms, and any routes that it found, over 1 eV above another's."}], "at_the_boundary": [{"defect": "Cu on a site", "searched": {"PET-MAD": {"starts": 29, "forms": 13}, "r²SCAN": {"forms": 5}}, "forms": [{"form": "A", "Cu": {"height_A": 0.63, "neighbours_A": {"Ru": [2.41, 2.5, 2.52, 2.55, 2.56, 2.58, 2.59, 2.59, 2.66]}, "next_atom_beyond_those_A": 3.33, "Voronoi_volume_A3": 13.6, "from_the_nearest_Ru_site_A": 0.22, "Bader_charge_e": 0.01}, "over_the_lowest_form_eV": {"r²SCAN": 0.0}}], "lowest_form_over_the_lowest_state_of_Cu_here_eV": {"r²SCAN": 0.0, "PBEsol": 0.0, "RPBE": 0.0}}, {"defect": "Cu in place of Ru, with one Ru vacancy", "searched": {"PET-MAD": {"starts": 292, "forms": 266, "paths": 488}, "r²SCAN": {"forms": 25, "paths": 23, "further_tops_looked_at": 6}}, "forms": [{"form": "A", "Cu": {"height_A": 0.63, "neighbours_A": {"Ru": [2.38, 2.45, 2.53, 2.53, 2.53, 2.54, 2.56, 2.56, 2.65]}, "next_atom_beyond_those_A": 3.32, "Voronoi_volume_A3": 13.1, "from_the_nearest_Ru_site_A": 0.19, "Bader_charge_e": 0.0}, "emptiest_Ru_site_before_it_was_emptied": {"height_A": 0.56, "neighbours_A": {"Ru": [2.4, 2.46, 2.55, 2.61, 2.61, 2.64, 2.64, 2.64, 2.83, 3.13, 3.13]}, "next_atom_beyond_those_A": 3.53, "Voronoi_volume_A3": 13.9}, "nearest_atom_to_that_site_now_A": 2.15, "Cu_to_that_A": 4.26, "over_the_lowest_form_eV": {"r²SCAN": 0.0}}, {"form": "B", "Cu": {"height_A": 1.97, "neighbours_A": {"Ru": [2.51, 2.57, 2.57, 2.58, 2.58, 2.65, 2.65, 2.68, 2.74, 2.8]}, "next_atom_beyond_those_A": 3.59, "Voronoi_volume_A3": 14.6, "from_the_nearest_Ru_site_A": 0.09, "Bader_charge_e": 0.03}, "emptiest_Ru_site_before_it_was_emptied": {"height_A": 0.56, "neighbours_A": {"Ru": [2.4, 2.46, 2.55, 2.61, 2.61, 2.64, 2.64, 2.64, 2.83, 3.13, 3.13]}, "next_atom_beyond_those_A": 3.53, "Voronoi_volume_A3": 13.9}, "nearest_atom_to_that_site_now_A": 2.16, "Cu_to_that_A": 2.57, "over_the_lowest_form_eV": {"r²SCAN": 0.58}}, {"form": "C", "Cu": {"height_A": 2.01, "neighbours_A": {"Ru": [2.72, 2.72, 2.74, 2.74, 2.77, 2.77, 2.84, 2.84, 2.88, 3.06, 3.18, 3.36]}, "next_atom_beyond_those_A": 3.55, "Voronoi_volume_A3": 17.3, "from_the_nearest_Ru_site_A": 0.44, "Bader_charge_e": 0.11}, "emptiest_Ru_site_before_it_was_emptied": {"height_A": 1.82, "neighbours_A": {"Ru": [2.4, 2.58, 2.59, 2.59, 2.61, 2.62, 2.69, 2.69, 2.72, 2.72, 2.82]}, "next_atom_beyond_those_A": 3.49, "Voronoi_volume_A3": 13.3}, "nearest_atom_to_that_site_now_A": 2.17, "Cu_to_that_A": 2.21, "over_the_lowest_form_eV": {"r²SCAN": 0.59}}, {"form": "D", "Cu": {"height_A": 2.17, "neighbours_A": {"Ru": [2.58, 2.63, 2.65, 2.65, 2.67, 2.67, 2.72, 2.75, 2.75, 2.81, 2.86, 2.95]}, "next_atom_beyond_those_A": 3.68, "Voronoi_volume_A3": 14.2, "from_the_nearest_Ru_site_A": 0.06, "Bader_charge_e": 0.08}, "emptiest_Ru_site_before_it_was_emptied": {"height_A": 0.56, "neighbours_A": {"Ru": [2.4, 2.46, 2.55, 2.61, 2.61, 2.64, 2.64, 2.64, 2.83, 3.13, 3.13]}, "next_atom_beyond_those_A": 3.53, "Voronoi_volume_A3": 13.9}, "nearest_atom_to_that_site_now_A": 2.14, "Cu_to_that_A": 3.9, "over_the_lowest_form_eV": {"r²SCAN": 0.82}}, {"form": "E", "Cu": {"height_A": 2.22, "neighbours_A": {"Ru": [2.56, 2.64, 2.64, 2.64, 2.65, 2.65, 2.75, 2.77, 2.82, 2.83, 2.83]}, "next_atom_beyond_those_A": 3.76, "Voronoi_volume_A3": 15.2, "from_the_nearest_Ru_site_A": 0.03, "Bader_charge_e": 0.06}, "emptiest_Ru_site_before_it_was_emptied": {"height_A": 0.87, "neighbours_A": {"Ru": [2.46, 2.61, 2.61, 2.7, 2.7, 2.81, 2.82, 2.83, 2.84, 2.92, 2.92, 3.11]}, "next_atom_beyond_those_A": 3.49, "Voronoi_volume_A3": 14.9}, "nearest_atom_to_that_site_now_A": 2.32, "Cu_to_that_A": 3.11, "over_the_lowest_form_eV": {"r²SCAN": 1.01}}, {"form": "F", "Cu": {"height_A": 0.68, "neighbours_A": {"Ru": [2.43, 2.44, 2.48, 2.49, 2.57, 2.6, 2.66, 2.71]}, "next_atom_beyond_those_A": 3.25, "Voronoi_volume_A3": 15.0, "from_the_nearest_Ru_site_A": 0.26, "Bader_charge_e": 0.02}, "emptiest_Ru_site_before_it_was_emptied": {"height_A": 1.96, "neighbours_A": {"Ru": [2.6, 2.61, 2.61, 2.63, 2.63, 2.66, 2.66, 2.66, 2.66, 2.68, 2.81]}, "next_atom_beyond_those_A": 3.68, "Voronoi_volume_A3": 13.8}, "nearest_atom_to_that_site_now_A": 2.18, "Cu_to_that_A": 2.41, "over_the_lowest_form_eV": {"r²SCAN": 1.03}}, {"form": "G", "Cu": {"height_A": 0.88, "neighbours_A": {"Ru": [2.51, 2.61, 2.61, 2.67, 2.67, 2.72, 2.76, 2.79, 2.87, 2.93, 2.93]}, "next_atom_beyond_those_A": 3.52, "Voronoi_volume_A3": 15.5, "from_the_nearest_Ru_site_A": 0.1, "Bader_charge_e": 0.05}, "emptiest_Ru_site_before_it_was_emptied": {"height_A": 2.22, "neighbours_A": {"Ru": [2.62, 2.63, 2.63, 2.64, 2.65, 2.65, 2.71, 2.71, 2.75, 2.8, 2.8, 3.11]}, "next_atom_beyond_those_A": 3.76, "Voronoi_volume_A3": 14.2}, "nearest_atom_to_that_site_now_A": 2.53, "Cu_to_that_A": 3.1, "over_the_lowest_form_eV": {"r²SCAN": 1.2}}, {"form": "H", "Cu": {"height_A": 2.4, "neighbours_A": {"Ru": [2.34, 2.37, 2.37, 2.39, 2.57, 2.57, 2.57, 2.57, 2.73, 2.88]}, "next_atom_beyond_those_A": 3.26, "Voronoi_volume_A3": 12.0, "from_the_nearest_Ru_site_A": 0.51, "Bader_charge_e": -0.01}, "emptiest_Ru_site_before_it_was_emptied": {"height_A": 0.67, "neighbours_A": {"Ru": [2.6, 2.61, 2.61, 2.64, 2.64, 2.66, 2.66, 2.68, 2.69, 2.69, 2.78]}, "next_atom_beyond_those_A": 3.67, "Voronoi_volume_A3": 13.8}, "nearest_atom_to_that_site_now_A": 1.82, "Cu_to_that_A": 3.08, "host_atoms_well_off_their_sites": 2, "over_the_lowest_form_eV": {"r²SCAN": 1.36}}], "lowest_form_over_the_lowest_state_of_Cu_here_eV": {"r²SCAN": 1.16, "PBEsol": 1.27, "RPBE": 1.11}, "main_hops": [{"hop": 1, "between_forms": ["B", "F"], "atoms_that_move_A": [["Cu", 2.37]], "Cu_at_the_top": {"height_A": 1.21, "neighbours_A": {"Ru": [2.36, 2.39, 2.58, 2.58, 2.6, 2.75, 2.91]}, "next_atom_beyond_those_A": 3.1, "Voronoi_volume_A3": 16.0, "Bader_charge_e": 0.09}, "top_over_its_two_ends_eV": {"r²SCAN": [0.71, 0.26]}, "top_over_the_lowest_form_eV": {"r²SCAN": 1.29}}, {"hop": 2, "between_forms": ["E", "G"], "atoms_that_move_A": [["Cu", 3.11]], "Cu_at_the_top": {"height_A": 0.94, "neighbours_A": {"Ru": [2.47, 2.52, 2.56, 2.56, 2.83, 2.83, 2.86, 2.99, 2.99]}, "next_atom_beyond_those_A": 3.5, "Voronoi_volume_A3": 17.4, "Bader_charge_e": 0.09}, "top_over_its_two_ends_eV": {"r²SCAN": [0.6, 0.41]}, "top_over_the_lowest_form_eV": {"r²SCAN": 1.61}}, {"hop": 3, "between_forms": ["B", "H"], "atoms_that_move_A": [["Ru", 1.72]], "Ru_at_the_top": {"height_A": 0.05, "neighbours_A": {"Cu": [2.38], "Ru": [2.41, 2.47, 2.49]}, "next_atom_beyond_those_A": 2.79, "Voronoi_volume_A3": 16.1, "Bader_charge_e": 0.02}, "top_over_its_two_ends_eV": {"r²SCAN": [1.05, 0.26]}, "top_over_the_lowest_form_eV": {"r²SCAN": 1.62}}, {"hop": 4, "between_forms": ["one that isn't listed", "one that isn't listed"], "atoms_that_move_A": [["Ru", 2.41]], "Ru_at_the_top": {"height_A": 1.81, "neighbours_A": {"Ru": [2.48, 2.53, 2.61, 2.64, 2.77, 2.8, 2.86, 3.04, 3.11, 3.12, 3.12]}, "next_atom_beyond_those_A": 3.36, "Voronoi_volume_A3": 17.3, "Bader_charge_e": 0.0}, "top_over_the_lowest_form_eV": {"r²SCAN": 1.73}}, {"hop": 5, "between_forms": ["one that isn't listed", "one that isn't listed"], "atoms_that_move_A": [["Ru", 2.4]], "Ru_at_the_top": {"height_A": 1.16, "neighbours_A": {"Ru": [2.4, 2.46, 2.51, 2.56, 2.68, 2.78, 2.99], "Cu": [2.98]}, "next_atom_beyond_those_A": 3.17, "Voronoi_volume_A3": 16.1, "Bader_charge_e": 0.03}, "top_over_the_lowest_form_eV": {"r²SCAN": 1.74}}, {"hop": 6, "between_forms": ["C", "D"], "atoms_that_move_A": [["Ru", 1.92]], "Ru_at_the_top": {"height_A": 0.57, "neighbours_A": {"Ru": [2.49, 2.55, 2.55, 2.71, 2.74, 2.74], "Cu": [2.69]}, "next_atom_beyond_those_A": 3.28, "Voronoi_volume_A3": 16.7, "Bader_charge_e": 0.03, "moment_muB": 0.84}, "top_over_its_two_ends_eV": {"r²SCAN": [1.17, 0.94]}, "top_over_the_lowest_form_eV": {"r²SCAN": 1.76}}, {"hop": 7, "between_forms": ["A", "one that isn't listed"], "atoms_that_move_A": [["Ru", 2.79], ["Ru", 2.3]], "Ru_at_the_top": {"height_A": 0.38, "neighbours_A": {"Ru": [2.4, 2.43, 2.43, 2.46, 2.64, 2.65, 2.71, 2.89]}, "next_atom_beyond_those_A": 3.21, "Voronoi_volume_A3": 14.5, "Bader_charge_e": -0.03}, "top_over_the_lowest_form_eV": {"r²SCAN": 1.78}}], "lowest_route_along_[0001]": {"hops_in_a_repeat": 12, "repeat_A": {"[0001]": 4.26, "[5-720]": 0.0}, "highest_hop": 3, "migration_barrier_eV": {"r²SCAN": 1.62, "PBEsol": 1.7, "RPBE": 1.52}}, "lowest_route_along_[5-720]": {"hops_in_a_repeat": 44, "repeat_A": {"[0001]": 0.0, "[5-720]": 9.75}, "highest_hop": 7, "migration_barrier_eV": {"r²SCAN": 1.78, "PBEsol": 1.84, "RPBE": 1.63}}}, {"defect": "Cu as an interstitial, or on a site beside an interstitial Ru atom", "searched": {"PET-MAD": {"starts": 164, "forms": 50, "paths": 493}, "r²SCAN": {"forms": 11, "paths": 14, "further_tops_looked_at": 2}}, "forms": [{"form": "A", "Cu": {"height_A": 0.63, "neighbours_A": {"Ru": [2.2, 2.29, 2.36, 2.51, 2.52, 2.52, 2.53, 2.53, 2.7]}, "next_atom_beyond_those_A": 3.28, "Voronoi_volume_A3": 11.7, "from_the_nearest_Ru_site_A": 1.7, "Bader_charge_e": -0.05}, "over_the_lowest_form_eV": {"r²SCAN": 0.0}}, {"form": "B", "Cu": {"height_A": 1.79, "neighbours_A": {"Ru": [2.38, 2.39, 2.4, 2.41, 2.47, 2.63]}, "next_atom_beyond_those_A": 2.98, "Voronoi_volume_A3": 14.1, "from_the_nearest_Ru_site_A": 1.32, "Bader_charge_e": 0.05}, "host_atoms_well_off_their_sites": 3, "over_the_lowest_form_eV": {"r²SCAN": 0.7}}, {"form": "C", "Cu": {"height_A": 0.95, "neighbours_A": {"Ru": [2.52, 2.52, 2.59, 2.67, 2.73, 2.74, 2.8, 2.83, 2.85, 2.89, 2.9]}, "next_atom_beyond_those_A": 3.33, "Voronoi_volume_A3": 15.1, "from_the_nearest_Ru_site_A": 0.16, "Bader_charge_e": 0.08}, "Ru_atom_farthest_off_a_site": {"height_A": 0.51, "neighbours_A": {"Ru": [2.16, 2.37, 2.48, 2.51, 2.55, 2.6, 2.66, 2.71], "Cu": [2.52]}, "next_atom_beyond_those_A": 3.22, "Voronoi_volume_A3": 12.3, "from_the_nearest_Ru_site_A": 1.58}, "Cu_to_that_A": 2.52, "host_atoms_well_off_their_sites": 1, "over_the_lowest_form_eV": {"r²SCAN": 0.74}}, {"form": "D", "Cu": {"height_A": 2.11, "neighbours_A": {"Ru": [2.45, 2.45, 2.57, 2.57, 2.63, 2.63, 2.64, 2.71, 2.71, 2.71, 2.75, 3.0]}, "next_atom_beyond_those_A": 3.54, "Voronoi_volume_A3": 13.0, "from_the_nearest_Ru_site_A": 0.32, "Bader_charge_e": 0.05}, "Ru_atom_farthest_off_a_site": {"height_A": 0.52, "neighbours_A": {"Ru": [2.18, 2.39, 2.48, 2.52, 2.53, 2.64, 2.64, 2.82], "Cu": [2.45]}, "next_atom_beyond_those_A": 3.22, "Voronoi_volume_A3": 12.4, "from_the_nearest_Ru_site_A": 1.64}, "Cu_to_that_A": 2.45, "host_atoms_well_off_their_sites": 1, "over_the_lowest_form_eV": {"r²SCAN": 0.87}}], "lowest_form_over_the_lowest_state_of_Cu_here_eV": {"r²SCAN": 1.47, "PBEsol": 1.53, "RPBE": 1.44}, "main_hops": [{"hop": 1, "between_forms": ["A", "C"], "atoms_that_move_A": [["Cu", 2.39], ["Ru", 2.31]], "Cu_at_the_top": {"height_A": 0.69, "neighbours_A": {"Ru": [2.29, 2.32, 2.36, 2.4, 2.55, 2.63, 2.83]}, "next_atom_beyond_those_A": 2.97, "Voronoi_volume_A3": 13.9, "Bader_charge_e": 0.03}, "top_over_its_two_ends_eV": {"r²SCAN": [1.56, 0.82]}, "top_over_the_lowest_form_eV": {"r²SCAN": 1.56}}, {"hop": 2, "between_forms": ["one that isn't listed", "D"], "atoms_that_move_A": [["Ru", 2.52], ["Ru", 2.36]], "Ru_at_the_top": {"height_A": 0.64, "neighbours_A": {"Ru": [2.35, 2.37, 2.41, 2.51, 2.62, 2.83, 2.92], "Cu": [2.82]}, "next_atom_beyond_those_A": 3.08, "Voronoi_volume_A3": 15.3, "Bader_charge_e": 0.05}, "top_over_the_lowest_form_eV": {"r²SCAN": 1.66}}, {"hop": 3, "between_forms": ["B", "D"], "atoms_that_move_A": [["Ru", 2.12], ["Cu", 2.07], ["Ru", 1.46], ["Ru", 1.26], ["Ru", 1.12]], "Cu_at_the_top": {"height_A": 1.69, "neighbours_A": {"Ru": [2.37, 2.4, 2.47, 2.49, 2.5, 2.6, 2.71]}, "next_atom_beyond_those_A": 3.07, "Voronoi_volume_A3": 14.5, "Bader_charge_e": 0.04}, "top_over_its_two_ends_eV": {"r²SCAN": [1.0, 0.83]}, "top_over_the_lowest_form_eV": {"r²SCAN": 1.7}}], "lowest_route_along_[0001]": {"hops_in_a_repeat": 3, "repeat_A": {"[0001]": 4.26, "[5-720]": 0.0}, "highest_hop": 1, "migration_barrier_eV": {"r²SCAN": 1.56, "PBEsol": 1.76, "RPBE": 1.41}}, "lowest_route_along_[5-720]": {"hops_in_a_repeat": 18, "repeat_A": {"[0001]": 0.0, "[5-720]": 9.75}, "highest_hop": 3, "migration_barrier_eV": {"r²SCAN": 1.7, "PBEsol": 1.94, "RPBE": 1.51}}}], "result": {"in the perfect crystal": {"carried_in_r²SCAN_by": "Cu in place of Ru, with one Ru vacancy", "activation_energy_eV": {"r²SCAN": 4.74, "PBEsol": 5.02, "RPBE": 4.43}}, "along [0001]": {"carried_in_r²SCAN_by": "Cu in place of Ru, with one Ru vacancy", "activation_energy_eV": {"r²SCAN": 2.78, "PBEsol": 2.97, "RPBE": 2.63}}, "along [5-720]": {"carried_in_r²SCAN_by": "Cu in place of Ru, with one Ru vacancy", "activation_energy_eV": {"r²SCAN": 2.94, "PBEsol": 3.1, "RPBE": 2.75}}, "easiest_top_over_the_lowest_state_in_the_perfect_crystal_eV": {"r²SCAN": 2.06, "PBEsol": 2.19, "RPBE": 1.99}, "easiest_direction_less_the_perfect_crystal_eV": {"r²SCAN": -1.96, "PBEsol": -2.05, "RPBE": -1.8}, "with_the_segregation_energy_counted": {"about": "That difference plus the segregation energy is the change in the activation energy of the flux of Cu, while it's dilute and in equilibrium with the perfect crystal. A strongly bound one soon fills its sites, and then gains less.", "easiest_direction_less_the_perfect_crystal_eV": {"r²SCAN": -2.68, "PBEsol": -2.83, "RPBE": -2.44}, "agreement": "The methods agree on the sign. In r²SCAN, PBEsol and RPBE that flux has a lower activation energy along the boundary. They span 0.39 eV, or 14% of the largest."}, "log10_rates": {"about": "The common logarithm of (kT/h) exp(−E/kT), per second, with that activation energy as E. The prefactor is assumed, and entropies and correlation are left out, so it may be off by a few powers of ten.", "at_100_C": {"easiest direction": {"r²SCAN": -24.7, "PBEsol": -27.2, "RPBE": -22.6, "spread": 4.6}, "perfect crystal": {"r²SCAN": -51.1, "PBEsol": -54.9, "RPBE": -46.9, "spread": 8.0}}, "at_400_C": {"easiest direction": {"r²SCAN": -7.7, "PBEsol": -9.1, "RPBE": -6.5, "spread": 2.6}, "perfect crystal": {"r²SCAN": -22.3, "PBEsol": -24.4, "RPBE": -20.0, "spread": 4.4}}}}, "structures": {"of": "Cu in place of Ru, with one Ru vacancy, at the boundary, relaxed in r²SCAN", "cell_A": [[8.5247, 0.0, 0.0], [4.2623, 9.7498, 0.0], [0.0, 0.0, 23.9904]], "boundary_at_z_A": 12.0, "symbols": "Ru Ru Ru Ru Ru Ru Ru Ru Ru Ru Ru Ru Ru Ru Ru Ru Ru Ru Ru Ru Ru Ru Ru Ru Ru Ru Ru Ru Ru Ru Ru Ru Ru Ru Ru Ru Ru Ru Ru Ru Ru Ru Ru Ru Ru Ru Ru Ru Ru Ru Ru Ru Ru Ru Ru Ru Ru Ru Ru Ru Ru Ru Ru Ru Ru Ru Ru Ru Ru Ru Ru Ru Ru Ru Ru Ru Ru Ru Ru Ru Ru Ru Ru Ru Ru Ru Ru Ru Ru Ru Ru Ru Ru Ru Ru Ru Ru Ru Ru Ru Ru Ru Ru Ru Ru Ru Ru Ru Ru Ru Ru Ru Ru Ru Ru Ru Ru Ru Ru Ru Ru Ru Ru Ru Ru Ru Ru Ru Ru Ru Ru Ru Ru Ru Ru Ru Ru Ru Ru Ru Ru Ru Cu", "lowest_form_A": [[3.2, 2.25, 0.56], [1.07, 8.08, 0.67], [3.2, 9.56, 0.87], [1.07, 5.43, 0.98], [3.2, 6.9, 1.82], [1.07, 2.8, 1.96], [1.07, 7.67, 22.03], [3.2, 2.03, 22.17], [1.07, 0.56, 23.01], [3.2, 4.69, 23.12], [1.07, 3.2, 23.32], [3.2, 7.13, 23.43], [7.46, 2.25, 0.56], [5.33, 8.08, 0.67], [7.46, 9.56, 0.87], [5.33, 5.43, 0.98], [7.46, 6.9, 1.82], [5.33, 2.8, 1.96], [5.33, 7.67, 22.03], [7.46, 2.03, 22.17], [5.33, 0.56, 23.01], [7.46, 4.69, 23.12], [5.33, 3.2, 23.32], [7.46, 7.13, 23.43], [3.2, 4.31, 2.24], [1.07, 0.18, 2.5], [3.2, 1.63, 3.05], [1.07, 7.26, 3.26], [3.2, 8.77, 3.6], [1.07, 4.66, 3.77], [3.2, 6.13, 4.34], [1.07, 2.02, 4.56], [3.2, 3.52, 4.91], [1.07, 9.16, 5.11], [3.2, 0.89, 5.66], [1.07, 6.51, 5.86], [3.2, 8.03, 6.21], [1.07, 3.9, 6.43], [3.2, 5.37, 6.96], [1.07, 1.27, 7.2], [3.2, 2.77, 7.51], [1.07, 8.44, 7.73], [3.21, 0.15, 8.28], [1.07, 5.73, 8.47], [3.2, 7.27, 8.79], [1.07, 3.17, 9.02], [3.21, 4.6, 9.6], [1.07, 0.46, 9.8], [3.26, 2.02, 10.17], [1.07, 7.61, 10.18], [3.19, 9.08, 11.07], [1.07, 4.98, 11.28], [3.22, 6.48, 11.34], [1.07, 7.5, 12.54], [3.24, 1.73, 12.52], [1.07, 0.24, 12.83], [3.2, 4.39, 13.0], [1.07, 2.92, 13.7], [3.2, 7.0, 13.94], [1.07, 5.48, 14.19], [3.2, 9.61, 14.44], [1.07, 8.16, 15.0], [3.21, 2.5, 15.13], [1.07, 1.02, 15.49], [3.2, 5.1, 15.7], [1.07, 3.61, 16.24], [3.2, 7.74, 16.49], [1.07, 6.23, 16.84], [3.2, 0.61, 17.02], [1.07, 8.86, 17.58], [3.2, 3.22, 17.75], [1.07, 1.72, 18.13], [3.2, 5.83, 18.35], [1.07, 4.34, 18.88], [3.2, 8.46, 19.11], [1.07, 6.96, 19.44], [3.2, 1.3, 19.64], [1.07, 9.58, 20.23], [3.2, 3.93, 20.38], [1.07, 2.43, 20.73], [3.2, 6.53, 20.93], [1.07, 5.07, 21.49], [3.2, 9.19, 21.76], [7.46, 4.31, 2.24], [5.33, 0.18, 2.5], [7.46, 1.63, 3.05], [5.33, 7.26, 3.26], [7.46, 8.77, 3.6], [5.33, 4.66, 3.78], [7.46, 6.13, 4.34], [5.33, 2.02, 4.56], [7.46, 3.52, 4.91], [5.33, 9.15, 5.1], [7.46, 0.89, 5.66], [5.33, 6.51, 5.86], [7.46, 8.03, 6.21], [5.33, 3.89, 6.45], [7.46, 5.37, 6.96], [5.33, 1.27, 7.19], [7.46, 2.77, 7.51], [5.33, 8.44, 7.71], [7.45, 0.15, 8.28], [5.33, 5.73, 8.47], [7.46, 7.27, 8.79], [5.33, 3.16, 9.07], [7.45, 4.6, 9.6], [5.33, 0.47, 9.85], [7.4, 2.02, 10.17], [5.33, 7.62, 10.18], [7.47, 9.08, 11.07], [5.33, 4.84, 11.32], [7.44, 6.48, 11.34], [5.33, 7.53, 12.54], [7.42, 1.73, 12.52], [5.33, 0.23, 12.81], [7.46, 4.39, 13.0], [5.33, 2.93, 13.56], [7.46, 7.0, 13.94], [5.33, 5.48, 14.18], [7.46, 9.61, 14.44], [5.33, 8.17, 15.02], [7.45, 2.5, 15.13], [5.33, 1.01, 15.48], [7.46, 5.1, 15.7], [5.33, 3.61, 16.19], [7.46, 7.74, 16.49], [5.33, 6.22, 16.83], [7.46, 0.61, 17.02], [5.33, 8.86, 17.59], [7.46, 3.22, 17.75], [5.33, 1.72, 18.12], [7.46, 5.83, 18.35], [5.33, 4.34, 18.87], [7.46, 8.46, 19.11], [5.33, 6.96, 19.44], [7.46, 1.31, 19.64], [5.33, 9.58, 20.23], [7.46, 3.93, 20.38], [5.33, 2.43, 20.73], [7.46, 6.53, 20.93], [5.33, 5.07, 21.49], [7.46, 9.19, 21.76], [1.07, 2.44, 11.36]], "top_of_the_easiest_route_A": [[3.2, 2.25, 0.56], [1.07, 8.08, 0.67], [3.2, 9.56, 0.87], [1.07, 5.43, 0.98], [3.2, 6.9, 1.82], [1.07, 2.8, 1.96], [1.07, 7.67, 22.03], [3.2, 2.03, 22.17], [1.07, 0.56, 23.01], [3.2, 4.69, 23.12], [1.07, 3.2, 23.32], [3.2, 7.13, 23.43], [7.46, 2.25, 0.56], [5.33, 8.08, 0.67], [7.46, 9.56, 0.87], [5.33, 5.43, 0.98], [7.46, 6.9, 1.82], [5.33, 2.8, 1.96], [5.33, 7.67, 22.03], [7.46, 2.03, 22.17], [5.33, 0.56, 23.01], [7.46, 4.69, 23.12], [5.33, 3.2, 23.32], [7.46, 7.13, 23.43], [3.2, 4.31, 2.23], [1.07, 0.17, 2.5], [3.2, 1.62, 3.05], [1.07, 7.26, 3.25], [3.2, 8.77, 3.6], [1.07, 4.66, 3.77], [3.2, 6.12, 4.34], [1.07, 2.01, 4.56], [3.2, 3.52, 4.89], [1.08, 9.15, 5.11], [3.21, 0.88, 5.64], [1.07, 6.49, 5.85], [3.21, 8.02, 6.21], [1.07, 3.88, 6.45], [3.21, 5.35, 6.95], [1.08, 1.25, 7.2], [3.22, 2.78, 7.43], [1.1, 8.4, 7.7], [3.2, 0.05, 8.18], [1.07, 5.71, 8.46], [3.2, 7.22, 8.8], [1.04, 3.13, 9.09], [3.2, 4.57, 9.59], [1.08, 0.47, 9.9], [1.07, 7.61, 10.18], [3.19, 9.07, 11.06], [1.14, 4.75, 11.35], [3.18, 6.46, 11.35], [1.07, 7.53, 12.54], [2.37, 1.98, 11.94], [0.98, 0.16, 12.86], [3.22, 4.4, 13.05], [0.97, 3.0, 13.63], [3.18, 7.0, 13.94], [1.06, 5.5, 14.21], [3.16, 9.62, 14.45], [1.05, 8.18, 15.02], [3.19, 2.54, 15.1], [1.06, 1.03, 15.48], [3.19, 5.11, 15.72], [1.06, 3.63, 16.24], [3.19, 7.76, 16.5], [1.06, 6.25, 16.84], [3.18, 0.62, 17.02], [1.06, 8.88, 17.59], [3.18, 3.23, 17.74], [1.06, 1.73, 18.13], [3.19, 5.84, 18.36], [1.06, 4.35, 18.88], [3.19, 8.46, 19.11], [1.06, 6.97, 19.44], [3.19, 1.31, 19.64], [1.06, 9.58, 20.24], [3.19, 3.93, 20.39], [1.06, 2.44, 20.73], [3.19, 6.54, 20.93], [1.06, 5.08, 21.49], [3.2, 9.2, 21.77], [7.46, 4.3, 2.24], [5.33, 0.18, 2.5], [7.46, 1.62, 3.05], [5.33, 7.26, 3.25], [7.47, 8.77, 3.6], [5.33, 4.65, 3.77], [7.47, 6.11, 4.34], [5.34, 2.01, 4.56], [7.47, 3.52, 4.9], [5.33, 9.15, 5.1], [7.47, 0.88, 5.66], [5.34, 6.5, 5.85], [7.47, 8.02, 6.21], [5.35, 3.89, 6.41], [7.47, 5.36, 6.95], [5.35, 1.25, 7.18], [7.47, 2.76, 7.52], [5.32, 8.41, 7.72], [7.47, 0.13, 8.31], [5.35, 5.72, 8.46], [7.47, 7.26, 8.79], [5.39, 3.16, 9.07], [7.49, 4.59, 9.6], [5.36, 0.46, 9.83], [7.46, 2.03, 10.21], [5.33, 7.6, 10.18], [7.45, 9.06, 11.04], [5.35, 4.93, 11.26], [7.5, 6.47, 11.34], [4.77, 2.41, 11.47], [5.35, 7.47, 12.54], [7.4, 1.77, 12.53], [5.31, 0.26, 12.85], [7.44, 4.44, 13.03], [5.4, 2.96, 13.72], [7.46, 7.02, 13.94], [5.32, 5.51, 14.24], [7.44, 9.66, 14.39], [5.31, 8.18, 15.0], [7.46, 2.51, 15.18], [5.29, 1.04, 15.5], [7.45, 5.12, 15.73], [5.32, 3.64, 16.28], [7.45, 7.78, 16.48], [5.32, 6.24, 16.84], [7.45, 0.62, 17.02], [5.32, 8.88, 17.58], [7.46, 3.23, 17.77], [5.32, 1.73, 18.14], [7.45, 5.85, 18.35], [5.32, 4.35, 18.88], [7.45, 8.47, 19.11], [5.32, 6.97, 19.44], [7.45, 1.31, 19.64], [5.32, 9.58, 20.24], [7.46, 3.94, 20.39], [5.32, 2.44, 20.74], [7.46, 6.54, 20.93], [5.32, 5.08, 21.49], [7.46, 9.2, 21.76], [3.19, 1.92, 9.71]]}, "notes_on_the_results": {"doubts": ["For Cu as an interstitial, or on a site beside an interstitial Ru atom, at the boundary: its highest hop along [5-720] moves 5 atoms at once, by 8.0 Å in all, in a cell only 8.5 Å wide, so its barrier may depend on that width."]}, "run_times": ["search for forms and paths on the learned potential PET-MAD, 23 runs (95 to 145 atoms): 2 to 3,589 s each on 8 vCPUs (AMD EPYC, AMD EPYC 9755, Intel Xeon).", "search for forms and paths on the learned potential PET-MAD, 3 runs (143 to 145 atoms): 40 to 2,079 s each on 16 vCPUs (AMD EPYC 9755, Intel Xeon).", "r²SCAN relaxations of forms, paths and saddles in the DFT code, 86 runs (95 to 145 atoms): 133 to 7,495 s each on 8 vCPUs (AMD EPYC, AMD EPYC 9755, Intel Xeon, Intel Xeon 6975P-C).", "r²SCAN single point, with a search for lower electronic states, in the DFT code, 23 runs (143 to 145 atoms): 53 to 95 s each on one H100.", "PBEsol stresses of the perfect crystal, for its lattice, in the DFT code (2 atoms): 13 s on 16 vCPUs (AMD EPYC).", "PBEsol single point, with a search for lower electronic states, in the DFT code, 9 runs (143 to 145 atoms): 22 to 32 s each on one H100.", "RPBE stresses of the perfect crystal, for its lattice, in the DFT code (2 atoms): 13 s on 16 vCPUs (AMD EPYC).", "RPBE single point, with a search for lower electronic states, in the DFT code, 9 runs (143 to 145 atoms): 26 to 50 s each on one H100.", "r²SCAN relaxations of forms, paths and saddles in the DFT code, 10 runs (145 atoms): 15 to 34 s each on one H100.", "force constants on the learned potential PET-MAD, from which DFT's optimiser starts, 8 runs (145 atoms): 47 to 93 s each on 8 vCPUs (AMD EPYC 9755).", "r²SCAN single point, with a search for lower electronic states, in the DFT code (144 atoms): 60 s on one H200.", "PBEsol single point, with a search for lower electronic states, in the DFT code (144 atoms): 22 s on one H200.", "RPBE single point, with a search for lower electronic states, in the DFT code (144 atoms): 25 s on one H200.", "r²SCAN single point, with a search for lower electronic states, in the DFT code, 6 runs (95 to 96 atoms): 554 to 676 s each on 8 vCPUs (AMD EPYC).", "PBEsol single point, with a search for lower electronic states, in the DFT code, 5 runs (95 to 96 atoms): 238 to 297 s each on 8 vCPUs (AMD EPYC).", "RPBE single point, with a search for lower electronic states, in the DFT code, 5 runs (95 to 96 atoms): 251 to 352 s each on 8 vCPUs (AMD EPYC)."]}